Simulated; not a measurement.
{"series": "180° walls in a monolayer of SnSe", "what_changes": "the strain along x (with y held)", "about": "These values are gathered from the members' own records, and the series may have further members that aren't given here. A pair of members is compared in the methods that have both. The methods disagree on it if two put it in opposite orders, each by more than any stated margin, and it's otherwise too close to tell if one is within that margin. Signs are counted likewise. A percentage is null where the mean size is within the margin. Agreement between methods doesn't show that they're right.", "quantities": [{"quantity": "the lower wall's energy in the wider stripes, in meV/Å", "methods_and_checks": ["Plane-wave PAW DFT in VASP, for free-standing layers with static nuclei, each in its method's own structure. Each layer's type of structure is assumed, and it may never have been made in that form. These walls weren't checked against measurements."], "members": [{"member": "−2% strain", "r²SCAN+rVV10": 31.72}, {"member": "0% strain", "r²SCAN+rVV10": 46.54}, {"member": "+2% strain", "note": "Its own record lists a doubt.", "r²SCAN+rVV10": 61.05}, {"member": "+4% strain", "note": "Its own record lists a doubt.", "r²SCAN+rVV10": 73.98, "PBEsol": 15.36, "LDA": 14.87}]}]}